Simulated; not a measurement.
{"material": "Pm-3m NiAl(110) on C2/m ZnV₂O₆(001)", "family": "metals on semiconductors and insulators", "design": {"substrate": "ZnV2O6", "film": "NiAl", "fit": 1}, "method": "One abrupt interface between two stoichiometric slabs in vacuum, at 0 K, with the film strained to the substrate. Indices are on the axes of each space group's standard setting. Each crystal was relaxed beforehand in r²SCAN+rVV10 in VASP. The learned potential PET-MAD ranked its faces and endings, and with D3 chose the arrangement, and but for magnetic metals and some other magnets set the film's thinning and inner displacements and each slab's far face, which DFT holds as they are. r²SCAN+rVV10 in our DFT code (PAW, 480 eV, dipole correction) relaxed up to 6 Å on each side of the interface, and the same atoms of each slab alone, for up to three pairs of endings. The values are those of the pair with the highest work of separation less the cost of its two cuts, which is the potential's less what the bare slabs gain in DFT. Band edges are those of the unstrained bulk crystals in HSE06, plus any spin–orbit shift from r²SCAN in VASP, lined up by the atoms' potentials in each slab's middle, and followed to the interface along any field there.", "check_against_measurements": {"summary": "The barriers were compared with published measurements on 249 pairs, whatever face was measured and with a pair's two barriers related by its measured gap, and were 0.45 eV off for electrons and 0.53 for holes (root mean square), with the largest misses on wide gaps. Their differences between two substrates under one metal beat predicting none, though for electrons only narrowly without the gaps of over 5 eV, but those between two metals on one substrate didn't: they were 0.44 eV off against 0.38, though 70% of those measured at 0.2 eV or more had the right sign. The works were compared with those of 62 pairs, mostly from liquid drops on ceramics or glass and then raised by 28% (the median by which the solid metals' calculated surface energies exceed their liquids' measured surface tensions), and were 0.76 J/m² too high on average, most of all on nitrides, SiC and diamond, and their differences were worse than predicting none (1.04 against 0.54 J/m²). The dipole is unchecked. Where two metals' barriers were calculated to differ by 0.65 eV or more, the measured difference was typically a third of that, so a ranking of metals is the calculation's, and may not hold in real contacts. The 25 electron barriers that were calculated at 0.6 eV or less, with 1.5 eV or more for holes, were 0.5 eV too low on average. About a fifth of the library was added after this comparison: most of its magnets, ordered alloys and semimetals, every crystal of over 24 atoms, and those with Pr, Nd or a noble gas. Eleven electron barriers with those metals, seven of them Cr's, were then 0.77 eV off, or 0.43 without Cr on BN, which was 2.2 eV too low. Three more were stopped unfinished.", "properties": {"electron barrier": {"bar": "missed, with an error in a change of substrate of 0.63 eV, against a bar of 0.40 and 1.31 for predicting no change", "least_change_taken_as_resolved": "0.65 eV"}, "hole barrier": {"bar": "missed, with an error in a change of substrate of 0.80 eV, against a bar of 0.40 and 1.71 for predicting no change", "least_change_taken_as_resolved": "0.8 eV"}}, "failed": {"a barrier's change between two metals on one substrate": "an error of 0.44 eV, against a bar of 0.40 and 0.38 for predicting no change", "work of separation": "an error in a change of 1.04 J/m², against a bar of 0.45 and 0.54 for predicting no change"}}, "known_limit": "Against measurements of liquid metals on crystals with a gap, this method's works of separation did worse than predicting no change. They are those of ideal, clean faces, and can be many times the measured ones, above all on diamond, SiC and nitrides. Our DFT code often warns that a k-mesh, which is shifted off Γ, lacks the crystal's symmetry. For 107 bulk crystals with that warning, the HSE06 gaps were within 0.1 eV of VASP's. Its effect on the slabs is untested.", "warnings": ["Nothing tests how far the two crystals would react in time, or whether this interface could be grown. Other faces, endings or oxygen contents can give very different values."], "caution": "Some of these results are doubtful; see the notes after them.", "substrate": {"formula": "ZnV2O6", "space_group": "C2/m", "lattice_lengths_A": [9.21, 3.495, 6.505], "face": "(001)", "cells_in_the_ending": 1, "outer_planes_before_relaxing": "O, V at 0.5 Å, O at 0.9 Å, O at 2.0 Å", "on_the_relaxed_bare_face": "each element's outermost atom lies at a depth of 0.0 Å for O, 0.6 Å for V and 2.8 Å for Zn", "hse06_gap_eV": 3.58, "r2scan_rvv10_gap_without_spin_orbit_coupling_eV": 2.41, "spin_orbit_coupling_included": true, "bare_ionisation_energy_eV": 7.69, "bare_electron_affinity_eV": 4.1}, "film": {"formula": "NiAl", "space_group": "Pm-3m", "lattice_lengths_A": [2.857, 2.857, 2.857], "face": "(110)", "cells_in_the_ending": 1, "outer_planes_before_relaxing": "NiAl, NiAl at 2.0 Å", "on_the_relaxed_bare_face": "each element's outermost atom lies at a depth of 0.0 Å for Al and 0.2 Å for Ni", "note": "The lattice lengths are the unstrained crystal's, and the bare levels the strained film's.", "bare_work_function_eV": 4.93}, "fit": "7 cells of NiAl(110) on 5 of ZnV₂O₆(001), with [1-1-1] along [1-10], in 80.5 Å² and 264 atoms; the film is strained by +0.9% and −1.4% in the plane and +0.6% along its normal", "values": {"electron_barrier_eV": 0.55, "hole_barrier_eV": 3.03, "work_of_separation_J_per_m2": 1.08, "shortest_distance_across_A": 1.81, "interface_dipole_eV": 0.28}, "standard_errors": {}, "definitions": {"electron_barrier_eV": "The substrate's conduction edge less the Fermi level.", "hole_barrier_eV": "The Fermi level less the substrate's valence edge.", "work_of_separation_J_per_m2": "The energy to part the interface into two relaxed slabs, with the film still strained.", "shortest_distance_across_A": "The shortest distance between an atom of the substrate and one of the film.", "interface_dipole_eV": "How far joining raises the film's levels against the substrate's, from where a common vacuum level puts them."}, "search": ["the learned potential PET-MAD, with D3's dispersion, relaxed 32 placings, and has a work of separation of 1.18 J/m² for this one", "ZnV₂O₆ ends, before relaxing and in one cell of its face, in O, V at 0.5 Å, O at 0.9 Å, O at 2.0 Å", "NiAl ends, before relaxing and in one cell of its face, in NiAl, NiAl at 2.0 Å"], "other_endings": [], "bonding": "shortest distance across 1.81 Å (Al–O, the film's atom first); contacts within 1.17 times their covalent radii and 0.7 Å of both atoms' shortest: Al–O 5.0 per nm² at 1.81–1.89 Å, Ni–O 3.7 per nm² at 2.02–2.10 Å, Ni–V 2.5 per nm² at 2.45–2.95 Å, Al–V 1.2 per nm² at 3.09 Å", "structure": {"cell_A": [[1.748, 4.605, 0.0], [-15.73, 4.605, 0.0], [0.0, 0.0, 50.4]], "symbols": "O V O O Zn O O V O O V O O Zn O O V O O V O O Zn O O V O O V O O Zn O O V O O V O O Zn O O V O O V O O Zn O O V O O V O O Zn O O V O O V O O Zn O O V O O V O O Zn O O V O O V O O Zn O O V O O V O O Zn O O V O O V O O Zn O O V O O V O O Zn O O V O O V O O Zn O O V O O V O O Zn O O V O O V O O Zn O O V O O V O O Zn O O V O O V O O Zn O O V O O V O O Zn O O V O O V O O Zn O O V O Ni Al Ni Al Ni Al Ni Al Ni Al Ni Al Ni Al Ni Al Ni Al Ni Al Ni Al Ni Al Ni Al Ni Al Ni Al Ni Al Ni Al Ni Al Ni Al Ni Al Ni Al Ni Al Ni Al Ni Al Ni Al Ni Al Ni Al Ni Al Ni Al Ni Al Ni Al Ni Al Ni Al Ni Al Ni Al Ni Al Ni Al Ni Al Ni Al Ni Al Ni Al Ni Al", "substrate_atoms": 180, "positions_from_the_learned_potential_A": [[-10.49, 8.05, 7.32], [-12.23, 8.27, 7.95], [-10.48, 5.23, 8.44], [-12.23, 7.35, 9.34], [-10.49, 6.27, 10.09], [-12.23, 5.07, 10.76], [-10.48, 7.21, 11.8], [-12.23, 4.25, 12.2], [-13.98, 4.49, 12.73], [-12.23, 5.9, 13.49], [-10.49, 6.15, 14.0], [-10.49, 7.8, 14.4], [-10.49, 5.33, 15.46], [-12.23, 4.15, 16.11], [-12.23, 7.58, 16.75], [-12.23, 5.11, 17.82], [-12.23, 6.76, 18.21], [-10.49, 7.01, 18.72], [-12.23, 8.43, 19.48], [-12.23, 4.08, 20.0], [-12.23, 5.72, 20.39], [-10.49, 7.86, 21.45], [-12.23, 6.68, 22.1], [-10.49, 5.5, 22.75], [-12.23, 7.64, 23.81], [-10.49, 4.68, 24.2], [-12.23, 4.94, 24.72], [-10.48, 6.3, 25.61], [-12.26, 6.61, 25.97], [-12.25, 8.24, 26.38], [-12.38, 5.81, 27.46], [-10.83, 4.66, 28.01], [-10.63, 8.07, 28.78], [-10.43, 5.54, 29.68], [-10.51, 7.12, 30.16], [-12.15, 7.34, 30.92], [-8.74, 3.44, 7.32], [-10.48, 3.67, 7.95], [-6.99, 5.23, 8.44], [-8.73, 7.35, 9.34], [-6.99, 6.27, 10.09], [-8.74, 5.07, 10.76], [-8.74, 2.61, 11.8], [-8.74, 4.25, 12.2], [-10.49, 4.49, 12.73], [-8.74, 5.9, 13.49], [-6.99, 6.15, 14.0], [-8.74, 3.2, 14.4], [-6.99, 5.33, 15.46], [-8.74, 4.15, 16.11], [-8.74, 7.58, 16.75], [-8.74, 5.11, 17.82], [-8.74, 6.76, 18.21], [-6.99, 7.01, 18.72], [-10.49, 3.82, 19.48], [-8.74, 4.08, 20.0], [-8.74, 5.72, 20.39], [-8.74, 3.25, 21.45], [-8.74, 6.68, 22.1], [-6.99, 5.5, 22.75], [-8.74, 7.64, 23.81], [-6.99, 4.68, 24.2], [-8.74, 4.94, 24.72], [-6.99, 6.36, 25.47], [-8.71, 6.54, 26.07], [-10.46, 3.58, 26.5], [-8.57, 5.73, 27.51], [-6.89, 4.59, 28.11], [-8.03, 3.76, 29.48], [-6.67, 5.98, 30.88], [-8.8, 3.02, 30.76], [-8.85, 7.62, 30.76], [-5.24, 3.44, 7.32], [-6.99, 3.67, 7.95], [-3.49, 5.23, 8.44], [-6.99, 2.74, 9.34], [-5.24, 1.67, 10.09], [-5.24, 5.07, 10.76], [-5.24, 2.61, 11.8], [-5.24, 4.25, 12.2], [-6.99, 4.49, 12.73], [-5.24, 5.9, 13.49], [-5.24, 1.55, 14.0], [-5.24, 3.2, 14.4], [-3.5, 5.33, 15.46], [-5.24, 4.15, 16.11], [-6.99, 2.98, 16.75], [-5.24, 5.11, 17.82], [-6.99, 2.15, 18.21], [-5.24, 2.41, 18.72], [-6.99, 3.82, 19.48], [-5.24, 4.08, 20.0], [-5.24, 5.72, 20.39], [-5.24, 3.25, 21.45], [-6.99, 2.08, 22.1], [-3.5, 5.5, 22.75], [-6.99, 3.04, 23.81], [-3.5, 4.68, 24.2], [-5.24, 4.94, 24.72], [-5.26, 1.74, 25.53], [-5.27, 6.6, 25.99], [-6.99, 3.62, 26.4], [-5.33, 5.79, 27.49], [-3.51, 4.72, 27.98], [-5.16, 3.56, 28.81], [-3.38, 5.58, 29.73], [-4.88, 2.56, 30.11], [-5.82, 2.95, 31.54], [-13.98, 8.05, 7.32], [0.0, 3.67, 7.95], [-13.98, 5.23, 8.44], [0.0, 2.74, 9.34], [-13.98, 6.27, 10.09], [0.0, 0.46, 10.76], [-13.98, 7.21, 11.8], [-13.98, 8.85, 12.2], [-0.0, 4.49, 12.73], [-0.0, 1.29, 13.49], [-13.98, 6.15, 14.0], [-13.98, 7.8, 14.4], [-13.98, 5.33, 15.46], [-13.98, 8.76, 16.11], [-0.0, 2.98, 16.75], [-0.0, 0.51, 17.82], [0.0, 2.15, 18.21], [-13.98, 7.01, 18.72], [-0.0, 3.82, 19.48], [-13.98, 8.68, 20.0], [0.0, 1.12, 20.39], [-13.98, 7.86, 21.45], [-0.0, 2.08, 22.1], [-13.98, 5.5, 22.75], [-0.0, 3.04, 23.81], [-13.98, 4.68, 24.2], [-0.0, 0.33, 24.72], [-13.99, 6.37, 25.44], [0.01, 1.99, 25.96], [0.03, 3.63, 26.37], [0.03, 1.15, 27.42], [-14.09, 4.61, 28.1], [-13.9, 8.04, 28.94], [-13.99, 5.54, 29.88], [-13.91, 7.11, 30.33], [-0.01, 2.9, 30.89], [-1.75, 3.44, 7.32], [-3.49, 3.67, 7.95], [-1.74, 0.62, 8.44], [-3.49, 2.74, 9.34], [-1.75, 1.67, 10.09], [-1.75, 5.07, 10.76], [-1.75, 2.61, 11.8], [-1.75, 4.25, 12.2], [-3.5, 4.49, 12.73], [-3.5, 1.29, 13.49], [-1.75, 1.55, 14.0], [-1.75, 3.2, 14.4], [-1.75, 0.73, 15.46], [-1.75, 4.15, 16.11], [-3.5, 2.98, 16.75], [-1.75, 5.11, 17.82], [-3.5, 2.15, 18.21], [-1.75, 2.41, 18.72], [-3.5, 3.82, 19.48], [-1.75, 4.08, 20.0], [-3.5, 1.12, 20.39], [-1.75, 3.25, 21.45], [-3.5, 2.08, 22.1], [-1.75, 0.9, 22.75], [-3.5, 3.04, 23.81], [0.0, 4.68, 24.2], [-1.75, 4.94, 24.72], [-1.75, 1.76, 25.49], [-3.5, 2.0, 25.97], [-3.5, 3.64, 26.38], [-3.49, 1.2, 27.45], [0.0, 4.62, 28.0], [-1.66, 3.42, 28.7], [-1.6, 0.92, 29.7], [-1.58, 2.51, 30.08], [-3.23, 2.78, 30.89], [-5.58, 6.18, 42.95], [-6.45, 3.88, 43.08], [-5.08, 4.21, 40.96], [-6.95, 5.85, 41.01], [-5.58, 6.18, 38.98], [-6.45, 3.88, 38.97], [-5.09, 4.2, 36.93], [-6.96, 5.83, 36.94], [-5.65, 6.16, 34.83], [-6.49, 3.84, 34.92], [-5.06, 4.16, 33.07], [-6.95, 5.72, 32.7], [-8.32, 5.53, 42.95], [-9.2, 3.22, 43.08], [-7.82, 3.55, 40.96], [-9.7, 5.2, 41.01], [-8.32, 5.52, 38.98], [-9.2, 3.22, 38.97], [-7.83, 3.53, 36.95], [-9.69, 5.18, 36.95], [-8.35, 5.51, 34.89], [-9.28, 3.2, 34.93], [-8.03, 3.56, 33.02], [-9.75, 5.2, 32.87], [-11.07, 4.87, 42.95], [-10.19, 7.17, 43.08], [-8.82, 7.5, 40.96], [-12.44, 4.54, 41.01], [-11.07, 4.87, 38.98], [-10.2, 7.17, 38.97], [-8.82, 7.47, 36.95], [-12.42, 4.55, 36.97], [-11.06, 4.87, 34.94], [-10.21, 7.17, 34.88], [-8.95, 7.51, 32.8], [-12.48, 4.59, 32.95], [-13.82, 4.21, 42.95], [-12.94, 6.51, 43.08], [-11.57, 6.84, 40.96], [-13.44, 8.48, 41.01], [-13.81, 4.21, 38.98], [-12.94, 6.51, 38.97], [-11.55, 6.86, 36.96], [-13.43, 8.5, 36.98], [-13.8, 4.24, 34.99], [-12.89, 6.55, 34.97], [-11.6, 6.87, 32.83], [-13.43, 8.59, 32.97], [0.92, 3.55, 42.95], [0.04, 1.25, 43.08], [-14.32, 6.18, 40.96], [-0.46, 3.22, 41.01], [0.92, 3.55, 38.98], [0.04, 1.25, 38.97], [-14.3, 6.2, 36.98], [-0.46, 3.23, 36.98], [0.92, 3.56, 34.98], [0.07, 1.27, 34.99], [-14.25, 6.24, 33.1], [-0.34, 3.27, 32.71], [-1.83, 2.9, 42.95], [-0.96, 5.2, 43.08], [-1.33, 0.92, 40.96], [-3.2, 2.56, 41.01], [-1.83, 2.89, 38.98], [-0.96, 5.2, 38.97], [-1.32, 0.93, 36.97], [-3.21, 2.57, 36.95], [-1.79, 2.91, 34.93], [-0.93, 5.21, 35.0], [-1.3, 0.95, 33.11], [-3.1, 2.55, 32.78], [-4.58, 2.24, 42.95], [-3.7, 4.54, 43.08], [-2.33, 4.87, 40.96], [-5.95, 1.91, 41.01], [-4.58, 2.24, 38.98], [-3.7, 4.54, 38.97], [-2.34, 4.88, 36.94], [-5.97, 1.9, 36.92], [-4.56, 2.23, 34.89], [-3.7, 4.52, 34.94], [-2.21, 4.86, 33.11], [-5.92, 1.76, 32.9]], "relaxed_positions_A": [[-10.49, 8.05, 7.32], [-12.23, 8.27, 7.95], [-10.48, 5.23, 8.44], [-12.23, 7.35, 9.34], [-10.49, 6.27, 10.09], [-12.23, 5.07, 10.76], [-10.48, 7.21, 11.8], [-12.23, 4.25, 12.2], [-13.98, 4.49, 12.73], [-12.23, 5.9, 13.49], [-10.49, 6.15, 14.0], [-10.49, 7.8, 14.4], [-10.49, 5.33, 15.46], [-12.23, 4.15, 16.11], [-12.23, 7.58, 16.75], [-12.23, 5.11, 17.82], [-12.23, 6.76, 18.21], [-10.49, 7.01, 18.72], [-12.23, 8.43, 19.48], [-12.23, 4.08, 20.0], [-12.23, 5.72, 20.39], [-10.49, 7.86, 21.45], [-12.23, 6.68, 22.1], [-10.49, 5.5, 22.75], [-12.23, 7.64, 23.81], [-10.49, 4.68, 24.2], [-12.23, 4.94, 24.72], [-10.48, 6.28, 25.61], [-12.25, 6.61, 25.99], [-12.25, 8.24, 26.38], [-12.39, 5.8, 27.47], [-10.89, 4.59, 28.06], [-10.66, 8.05, 28.81], [-10.42, 5.48, 29.7], [-10.51, 7.07, 30.18], [-12.18, 7.32, 30.89], [-8.74, 3.44, 7.32], [-10.48, 3.67, 7.95], [-6.99, 5.23, 8.44], [-8.73, 7.35, 9.34], [-6.99, 6.27, 10.09], [-8.74, 5.07, 10.76], [-8.74, 2.61, 11.8], [-8.74, 4.25, 12.2], [-10.49, 4.49, 12.73], [-8.74, 5.9, 13.49], [-6.99, 6.15, 14.0], [-8.74, 3.2, 14.4], [-6.99, 5.33, 15.46], [-8.74, 4.15, 16.11], [-8.74, 7.58, 16.75], [-8.74, 5.11, 17.82], [-8.74, 6.76, 18.21], [-6.99, 7.01, 18.72], [-10.49, 3.82, 19.48], [-8.74, 4.08, 20.0], [-8.74, 5.72, 20.39], [-8.74, 3.25, 21.45], [-8.74, 6.68, 22.1], [-6.99, 5.5, 22.75], [-8.74, 7.64, 23.81], [-6.99, 4.68, 24.2], [-8.74, 4.94, 24.72], [-6.99, 6.36, 25.46], [-8.7, 6.54, 26.09], [-10.47, 3.59, 26.5], [-8.54, 5.75, 27.52], [-6.84, 4.57, 28.14], [-8.0, 3.76, 29.46], [-6.62, 5.95, 30.88], [-8.78, 2.98, 30.71], [-8.83, 7.55, 30.72], [-5.24, 3.44, 7.32], [-6.99, 3.67, 7.95], [-3.49, 5.23, 8.44], [-6.99, 2.74, 9.34], [-5.24, 1.67, 10.09], [-5.24, 5.07, 10.76], [-5.24, 2.61, 11.8], [-5.24, 4.25, 12.2], [-6.99, 4.49, 12.73], [-5.24, 5.9, 13.49], [-5.24, 1.55, 14.0], [-5.24, 3.2, 14.4], [-3.5, 5.33, 15.46], [-5.24, 4.15, 16.11], [-6.99, 2.98, 16.75], [-5.24, 5.11, 17.82], [-6.99, 2.15, 18.21], [-5.24, 2.41, 18.72], [-6.99, 3.82, 19.48], [-5.24, 4.08, 20.0], [-5.24, 5.72, 20.39], [-5.24, 3.25, 21.45], [-6.99, 2.08, 22.1], [-3.5, 5.5, 22.75], [-6.99, 3.04, 23.81], [-3.5, 4.68, 24.2], [-5.24, 4.94, 24.72], [-5.25, 1.72, 25.53], [-5.26, 6.6, 26.01], [-6.99, 3.63, 26.39], [-5.36, 5.83, 27.49], [-3.4, 4.58, 28.05], [-5.12, 3.54, 28.75], [-3.42, 5.54, 29.73], [-4.91, 2.53, 30.08], [-5.8, 2.96, 31.52], [-13.98, 8.05, 7.32], [0.0, 3.67, 7.95], [-13.98, 5.23, 8.44], [0.0, 2.74, 9.34], [-13.98, 6.27, 10.09], [0.0, 0.46, 10.76], [-13.98, 7.21, 11.8], [-13.98, 8.85, 12.2], [0.0, 4.49, 12.73], [0.0, 1.29, 13.49], [-13.98, 6.15, 14.0], [-13.98, 7.8, 14.4], [-13.98, 5.33, 15.46], [-13.98, 8.76, 16.11], [0.0, 2.98, 16.75], [0.0, 0.51, 17.82], [0.0, 2.15, 18.21], [-13.98, 7.01, 18.72], [0.0, 3.82, 19.48], [-13.98, 8.68, 20.0], [0.0, 1.12, 20.39], [-13.98, 7.86, 21.45], [0.0, 2.08, 22.1], [-13.98, 5.5, 22.75], [0.0, 3.04, 23.81], [-13.98, 4.68, 24.2], [0.0, 0.33, 24.72], [-13.99, 6.36, 25.44], [0.01, 1.98, 25.98], [0.02, 3.63, 26.37], [0.04, 1.16, 27.43], [-14.1, 4.56, 28.14], [-13.94, 8.03, 28.89], [-14.0, 5.5, 29.9], [-13.93, 7.09, 30.29], [0.02, 2.9, 30.87], [-1.75, 3.44, 7.32], [-3.49, 3.67, 7.95], [-1.74, 0.62, 8.44], [-3.49, 2.74, 9.34], [-1.75, 1.67, 10.09], [-1.75, 5.07, 10.76], [-1.75, 2.61, 11.8], [-1.75, 4.25, 12.2], [-3.5, 4.49, 12.73], [-3.5, 1.29, 13.49], [-1.75, 1.55, 14.0], [-1.75, 3.2, 14.4], [-1.75, 0.73, 15.46], [-1.75, 4.15, 16.11], [-3.5, 2.98, 16.75], [-1.75, 5.11, 17.82], [-3.5, 2.15, 18.21], [-1.75, 2.41, 18.72], [-3.5, 3.82, 19.48], [-1.75, 4.08, 20.0], [-3.5, 1.12, 20.39], [-1.75, 3.25, 21.45], [-3.5, 2.08, 22.1], [-1.75, 0.9, 22.75], [-3.5, 3.04, 23.81], [0.0, 4.68, 24.2], [-1.75, 4.94, 24.72], [-1.74, 1.74, 25.48], [-3.49, 1.99, 25.99], [-3.49, 3.64, 26.37], [-3.46, 1.2, 27.46], [0.06, 4.51, 28.08], [-1.68, 3.44, 28.74], [-1.58, 0.9, 29.73], [-1.59, 2.48, 30.12], [-3.27, 2.74, 30.88], [-5.59, 6.19, 42.95], [-6.46, 3.89, 43.08], [-5.09, 4.21, 40.96], [-6.96, 5.86, 41.01], [-5.59, 6.19, 38.98], [-6.47, 3.88, 38.97], [-5.11, 4.2, 36.91], [-6.97, 5.83, 36.92], [-5.67, 6.15, 34.8], [-6.51, 3.83, 34.89], [-5.05, 4.18, 33.05], [-6.97, 5.71, 32.69], [-8.34, 5.53, 42.95], [-9.21, 3.23, 43.08], [-7.84, 3.56, 40.96], [-9.71, 5.2, 41.01], [-8.34, 5.53, 38.98], [-9.21, 3.23, 38.97], [-7.84, 3.52, 36.95], [-9.71, 5.17, 36.94], [-8.38, 5.49, 34.87], [-9.29, 3.18, 34.92], [-8.09, 3.57, 32.99], [-9.78, 5.21, 32.88], [-11.08, 4.87, 42.95], [-10.21, 7.18, 43.08], [-8.84, 7.5, 40.96], [-12.46, 4.54, 41.01], [-11.08, 4.87, 38.98], [-10.21, 7.17, 38.97], [-8.84, 7.45, 36.94], [-12.44, 4.54, 36.96], [-11.08, 4.85, 34.93], [-10.23, 7.17, 34.86], [-9.0, 7.52, 32.74], [-12.5, 4.61, 32.95], [-13.83, 4.22, 42.95], [-12.96, 6.52, 43.08], [-11.58, 6.84, 40.96], [-13.46, 8.49, 41.01], [-13.83, 4.21, 38.98], [-12.96, 6.52, 38.97], [-11.56, 6.86, 36.95], [-13.45, 8.5, 36.96], [-13.81, 4.23, 34.96], [-12.91, 6.55, 34.96], [-11.63, 6.89, 32.78], [-13.47, 8.6, 32.94], [0.9, 3.56, 42.95], [0.03, 1.26, 43.08], [-14.33, 6.19, 40.96], [-0.47, 3.23, 41.01], [0.9, 3.56, 38.98], [0.03, 1.25, 38.97], [-14.32, 6.21, 36.97], [-0.47, 3.24, 36.97], [0.89, 3.56, 34.94], [0.05, 1.27, 34.99], [-14.27, 6.23, 33.1], [-0.36, 3.26, 32.67], [-1.85, 2.9, 42.95], [-0.97, 5.2, 43.08], [-1.35, 0.92, 40.96], [-3.22, 2.57, 41.01], [-1.85, 2.9, 38.98], [-0.97, 5.2, 38.97], [-1.34, 0.93, 36.97], [-3.22, 2.58, 36.95], [-1.8, 2.92, 34.93], [-0.94, 5.22, 34.99], [-1.32, 0.96, 33.09], [-3.1, 2.58, 32.75], [-4.59, 2.24, 42.95], [-3.72, 4.55, 43.08], [-2.35, 4.87, 40.96], [-5.97, 1.91, 41.01], [-4.59, 2.24, 38.98], [-3.72, 4.54, 38.97], [-2.36, 4.88, 36.93], [-5.98, 1.9, 36.91], [-4.55, 2.25, 34.86], [-3.71, 4.54, 34.93], [-2.22, 4.88, 33.09], [-5.95, 1.79, 32.89]], "largest_force_eV_per_A": 0.041}, "notes_on_the_results": {"warnings": ["The joined cell has rearranged, moving an atom of O in ZnV₂O₆ by 1.4 Å, and another search could end elsewhere.", "The crystals have begun to react or mix, and the values include that. These atoms have lost at least half of their shortest bonds to their own crystal, and are bonded to the other: 1 O of ZnV₂O₆ (from V to Al)."]}, "run_times": ["structure search with the learned potential PET-MAD and D3 (264 atoms): 795 s on 16 vCPUs (AMD EPYC).", "r²SCAN+rVV10 potentials and edges of a bulk crystal in our DFT code (9 atoms): 8 s on 16 vCPUs (AMD EPYC).", "HSE06 band edges of a bulk crystal in our DFT code (9 atoms): 9 s on 16 vCPUs (AMD EPYC).", "r²SCAN+rVV10 relaxation of a slab in our DFT code, 3 runs (84 to 264 atoms): 108 to 2,028 s each on 16 vCPUs (AMD EPYC).", "r²SCAN+rVV10 single point of a slab in our DFT code (264 atoms): 488 s on 60 vCPUs (Intel Xeon).", "r²SCAN+rVV10 single point of a slab in our DFT code, 2 runs (84 to 180 atoms): 77 to 287 s each on 16 vCPUs (AMD EPYC)."]}